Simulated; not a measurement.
{"material": "I4₁/a CaMoO₄(001) on R-3c Ga₂O₃(01-12)", "family": "junctions of semiconductors and insulators", "design": {"substrate": "Ga2O3 R-3c", "film": "CaMoO4", "fit": 1}, "method": "One abrupt interface between two stoichiometric slabs in vacuum, at 0 K, with the film strained to the substrate. Indices are on the axes of each space group's standard setting. Each crystal was relaxed beforehand in r²SCAN+rVV10 in VASP. The learned potential PET-MAD ranked its faces and endings, and with D3 chose the arrangement, and but for magnetic metals and some other magnets set the film's thinning and inner displacements and each slab's far face, which DFT holds as they are. r²SCAN+rVV10 in our DFT code (PAW, 480 eV, dipole correction) relaxed up to 6 Å on each side of the interface, and the same atoms of each slab alone, for up to three pairs of endings. The values are those of the pair with the highest work of separation less the cost of its two cuts, which is the potential's less what the bare slabs gain in DFT. Band edges are those of the unstrained bulk crystals in HSE06, plus any spin–orbit shift from r²SCAN in VASP, lined up by the atoms' potentials in each slab's middle, and followed to the interface along any field there.", "check_against_measurements": {"summary": "The valence offsets were compared with published measurements on 103 pairs, whatever face was measured, and the conduction offsets on 40, many of them derived from measured gaps. They were 0.91 and 0.93 eV off (root mean square). Half of the valence offsets were within 0.38 eV, but 19 missed by over 1 eV, and the worst by 3.9 eV. Sorted afterwards, those with a face that is said to be made neutral by a partly filled plane, or with a warning of a field, did no better than predicting no change, and those with a gap of over 6 eV were about 1.2 eV off. The work and the dipole are unchecked. About a fifth of the library was added after this comparison: most of its magnets, ordered alloys and semimetals, every crystal of over 24 atoms, and those with Pr, Nd or a noble gas.", "properties": {"valence offset": {"bar": "missed, with a mean error in a change of 0.92 eV, against a bar of 0.35 and 1.76 for predicting no change", "least_change_taken_as_resolved": "0.95 eV"}, "conduction offset": {"bar": "missed, with a mean error in a change of 0.70 eV, against a bar of 0.35 and 1.42 for predicting no change", "least_change_taken_as_resolved": "0.95 eV"}}}, "known_limit": "Our DFT code often warns that a k-mesh, which is shifted off Γ, lacks the crystal's symmetry. For 107 bulk crystals with that warning, the HSE06 gaps were within 0.1 eV of VASP's. Its effect on the slabs is untested.", "warnings": ["Nothing tests how far the two crystals would react in time, or whether this interface could be grown. Other faces, endings or oxygen contents can give very different values."], "substrate": {"formula": "Ga2O3", "space_group": "R-3c", "lattice_lengths_A": [4.985, 4.985, 13.421], "face": "(01-12)", "cells_in_the_ending": 1, "outer_planes_before_relaxing": "O₂, Ga₂ at 0.3 Å, O₂ at 1.1 Å, Ga₂ at 1.9 Å", "on_the_relaxed_bare_face": "each element's outermost atom lies at a depth of 0.0 Å for O and 0.4 Å for Ga", "hse06_gap_eV": 4.63, "r2scan_rvv10_gap_without_spin_orbit_coupling_eV": 3.53, "spin_orbit_coupling_included": true, "bare_ionisation_energy_eV": 8.14, "bare_electron_affinity_eV": 3.5}, "film": {"formula": "CaMoO4", "space_group": "I4_1/a", "lattice_lengths_A": [5.209, 5.209, 11.305], "face": "(001)", "cells_in_the_ending": 1, "outer_planes_before_relaxing": "O₂, CaMo at 1.0 Å, O₂ at 1.9 Å, O₂ at 2.8 Å", "on_the_relaxed_bare_face": "each element's outermost atom lies at a depth of 0.0 Å for O, 1.0 Å for Mo and 1.0 Å for Ca", "note": "The lattice lengths are the unstrained crystal's, and the bare levels the strained film's.", "hse06_gap_eV": 4.82, "r2scan_rvv10_gap_without_spin_orbit_coupling_eV": 3.75, "spin_orbit_coupling_included": true, "bare_ionisation_energy_eV": 8.57, "bare_electron_affinity_eV": 3.75}, "fit": "1 cell of CaMoO₄(001) on 1 of Ga₂O₃(01-12), with [010] along [2-1-10], in 26.5 Å² and 92 atoms; the film is strained by +2.1% and −4.3% in the plane and +0.9% along its normal", "values": {"valence_offset_eV": -1.18, "conduction_offset_eV": -1.0, "work_of_separation_J_per_m2": 1.58, "shortest_distance_across_A": 2.01, "interface_dipole_eV": -0.75, "alignment": "staggered (type II), with the lower conduction edge in CaMoO₄ and the higher valence edge in Ga₂O₃"}, "standard_errors": {}, "definitions": {"valence_offset_eV": "The film's valence edge less the substrate's.", "conduction_offset_eV": "The film's conduction edge less the substrate's.", "work_of_separation_J_per_m2": "The energy to part the interface into two relaxed slabs, with the film still strained.", "shortest_distance_across_A": "The shortest distance between an atom of the substrate and one of the film.", "interface_dipole_eV": "How far joining raises the film's levels against the substrate's, from where a common vacuum level puts them."}, "search": ["the learned potential PET-MAD, with D3's dispersion, relaxed 32 placings, and has a work of separation of 1.57 J/m² for this one", "Ga₂O₃ ends, before relaxing and in one cell of its face, in O₂, Ga₂ at 0.3 Å, O₂ at 1.1 Å, Ga₂ at 1.9 Å", "CaMoO₄ ends, before relaxing and in one cell of its face, in O₂, CaMo at 1.0 Å, O₂ at 1.9 Å, O₂ at 2.8 Å"], "other_endings": [], "bonding": "shortest distance across 2.01 Å (O–Ga, the film's atom first); contacts within 1.17 times their covalent radii and 0.7 Å of both atoms' shortest: O–Ga 7.5 per nm² at 2.01–2.02 Å, Ca–O 3.8 per nm² at 2.36 Å", "structure": {"cell_A": [[4.985, 0.0, 0.0], [0.0, 5.32, 0.0], [0.0, 0.0, 50.4]], "symbols": "O O Ga Ga O O Ga Ga O O O O Ga Ga O O Ga Ga O O O O Ga Ga O O Ga Ga O O O O Ga Ga O O Ga Ga O O O O Ga Ga O O Ga Ga O O O O Ca Mo O O O O Ca Mo O O O O Ca Mo O O O O Ca Mo O O O O Ca Mo O O O O Ca Mo O O O O Ca Mo O O", "substrate_atoms": 50, "positions_from_the_learned_potential_A": [[0.73, 3.52, 6.62], [1.76, 0.87, 6.62], [2.32, 2.64, 7.05], [0.18, 5.3, 7.05], [4.03, 1.43, 7.61], [3.45, 4.09, 7.61], [4.94, 2.93, 8.42], [2.54, 0.27, 8.42], [1.71, 2.19, 8.86], [0.78, 4.85, 8.85], [3.26, 0.43, 10.21], [4.22, 3.09, 10.21], [0.0, 4.99, 10.58], [2.49, 2.33, 10.58], [1.51, 3.79, 11.34], [0.98, 1.13, 11.34], [2.49, 5.26, 12.1], [4.99, 2.6, 12.1], [4.23, 4.5, 12.44], [3.25, 1.84, 12.44], [0.76, 2.76, 13.87], [1.74, 0.1, 13.87], [2.49, 2.0, 14.2], [4.99, 4.66, 14.2], [4.01, 0.81, 14.97], [3.47, 3.47, 14.97], [4.99, 2.28, 15.73], [2.49, 4.94, 15.73], [1.74, 1.52, 16.07], [0.76, 4.18, 16.07], [3.25, 5.1, 17.5], [4.23, 2.44, 17.5], [4.99, 4.33, 17.84], [2.49, 1.67, 17.84], [1.51, 3.15, 18.58], [0.98, 0.49, 18.57], [2.49, 4.61, 19.35], [4.98, 1.95, 19.36], [4.23, 3.85, 19.71], [3.25, 1.19, 19.7], [0.77, 2.09, 21.09], [1.71, 4.77, 21.08], [2.5, 1.33, 21.48], [4.95, 4.02, 21.5], [3.97, 0.17, 22.26], [3.44, 2.8, 22.25], [0.08, 1.67, 22.92], [2.39, 4.29, 22.9], [1.68, 0.76, 23.39], [0.71, 3.49, 23.29], [0.04, 4.51, 43.77], [2.31, 0.98, 43.78], [3.67, 2.74, 42.76], [1.18, 0.08, 42.79], [0.29, 1.37, 41.89], [2.07, 4.11, 41.89], [4.53, 4.13, 40.95], [2.82, 1.36, 40.95], [1.18, 2.74, 39.99], [3.68, 0.09, 40.03], [4.9, 0.89, 39.04], [2.46, 4.6, 39.04], [2.47, 1.92, 38.1], [4.89, 3.56, 38.09], [1.18, 0.09, 37.13], [3.68, 2.75, 37.09], [2.85, 4.01, 36.15], [4.5, 1.49, 36.14], [2.01, 1.49, 35.26], [0.36, 4.01, 35.25], [3.68, 0.08, 34.27], [1.18, 2.75, 34.31], [2.4, 3.56, 33.31], [4.96, 1.92, 33.3], [4.96, 4.58, 32.39], [2.4, 0.9, 32.39], [3.68, 2.75, 31.43], [1.18, 0.09, 31.39], [0.36, 1.35, 30.44], [2.01, 4.15, 30.44], [4.49, 4.13, 29.52], [2.87, 1.37, 29.51], [1.18, 2.75, 28.59], [3.68, 0.09, 28.58], [4.87, 0.91, 27.57], [2.47, 4.58, 27.57], [2.38, 1.94, 26.67], [4.96, 3.56, 26.7], [1.18, 0.08, 25.61], [3.68, 2.75, 25.79], [2.98, 4.04, 24.8], [4.39, 1.46, 24.8]], "relaxed_positions_A": [[0.73, 3.52, 6.62], [1.76, 0.87, 6.62], [2.32, 2.64, 7.05], [0.18, 5.3, 7.05], [4.03, 1.43, 7.61], [3.45, 4.09, 7.61], [4.94, 2.93, 8.42], [2.54, 0.27, 8.42], [1.71, 2.19, 8.86], [0.78, 4.85, 8.85], [3.26, 0.43, 10.21], [4.22, 3.09, 10.21], [0.0, 4.99, 10.58], [2.49, 2.33, 10.58], [1.51, 3.79, 11.34], [0.98, 1.13, 11.34], [2.49, 5.26, 12.1], [4.99, 2.6, 12.1], [4.23, 4.5, 12.44], [3.25, 1.84, 12.44], [0.76, 2.76, 13.87], [1.74, 0.1, 13.87], [2.49, 2.0, 14.2], [4.99, 4.66, 14.2], [4.01, 0.81, 14.97], [3.47, 3.47, 14.97], [4.99, 2.28, 15.73], [2.49, 4.94, 15.73], [1.74, 1.52, 16.07], [0.76, 4.18, 16.07], [3.25, 5.1, 17.5], [4.23, 2.44, 17.5], [4.99, 4.33, 17.84], [2.49, 1.67, 17.84], [1.51, 3.14, 18.59], [0.98, 0.48, 18.58], [2.49, 4.61, 19.34], [4.98, 1.95, 19.35], [4.22, 3.85, 19.71], [3.25, 1.19, 19.7], [0.77, 2.08, 21.09], [1.71, 4.77, 21.08], [2.5, 1.33, 21.47], [4.95, 4.02, 21.49], [3.97, 0.16, 22.26], [3.45, 2.8, 22.24], [0.08, 1.68, 22.91], [2.39, 4.29, 22.89], [1.68, 0.77, 23.39], [0.71, 3.5, 23.3], [0.04, 4.5, 43.74], [2.31, 0.97, 43.74], [3.67, 2.73, 42.73], [1.18, 0.07, 42.75], [0.29, 1.36, 41.85], [2.07, 4.1, 41.86], [4.53, 4.12, 40.91], [2.82, 1.34, 40.92], [1.18, 2.73, 39.95], [3.67, 0.07, 40.0], [4.89, 0.88, 39.0], [2.46, 4.58, 39.0], [2.47, 1.91, 38.06], [4.89, 3.55, 38.06], [1.18, 0.07, 37.1], [3.67, 2.73, 37.06], [2.85, 4.0, 36.11], [4.5, 1.47, 36.11], [2.01, 1.47, 35.22], [0.36, 4.0, 35.22], [3.68, 0.07, 34.23], [1.18, 2.73, 34.27], [2.4, 3.55, 33.27], [4.96, 1.91, 33.27], [4.96, 4.57, 32.36], [2.4, 0.89, 32.35], [3.67, 2.73, 31.39], [1.18, 0.07, 31.36], [0.36, 1.34, 30.41], [2.01, 4.13, 30.4], [4.49, 4.12, 29.52], [2.86, 1.35, 29.51], [1.18, 2.73, 28.56], [3.67, 0.07, 28.57], [4.87, 0.89, 27.56], [2.46, 4.58, 27.56], [2.38, 1.92, 26.67], [4.95, 3.55, 26.7], [1.17, 0.05, 25.58], [3.68, 2.73, 25.78], [2.98, 4.02, 24.8], [4.4, 1.46, 24.79]], "largest_force_eV_per_A": 0.019}, "run_times": ["structure search with the learned potential PET-MAD and D3 (92 atoms): 279 s on 16 vCPUs (AMD EPYC).", "r²SCAN+rVV10 potentials and edges of a bulk crystal in our DFT code, 2 runs (10 to 12 atoms): 5 to 6 s each on 16 vCPUs (AMD EPYC).", "HSE06 band edges of a bulk crystal in our DFT code, 2 runs (10 to 12 atoms): 7 to 10 s each on 16 vCPUs (AMD EPYC).", "r²SCAN+rVV10 relaxation of a slab in our DFT code, 3 runs (42 to 92 atoms): 62 to 373 s each on 16 vCPUs (Intel Xeon).", "r²SCAN+rVV10 single point of a slab in our DFT code, 3 runs (42 to 92 atoms): 13 to 74 s each on 16 vCPUs (AMD EPYC, Intel Xeon)."]}